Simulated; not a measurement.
{"formula": "Ba5IrSb2", "space_group": "Pnma", "property": "Bader charges", "method": {"name": "r²SCAN+rVV10, with Bader's analysis of the density", "program": "our DFT code", "known_error": "In our tests on over 100 crystals, our DFT code's and VASP's mean charges of an element differed by 0.01 e in the median, and by about 0.3 e at most, in perchlorates, where our DFT code's match a calculation with all the electrons."}, "notes": ["Sites are numbered by element in the order of the structure's list, and are given only where an element's atoms differ by 0.05 e or more.", "A Bader charge is not an oxidation state: in a salt it's usually smaller, and in an alloy it also counts how the atoms share the space.", "Our own script averages the atoms' charges, and gives any maximum of the density on a bond between two like atoms of a non-metal or metalloid to those atoms.", "Electrons between the atoms, as in an electride, count as an atom's unless the density has a maximum there.", "The values leave out spin–orbit coupling."], "structure": {"cell": {"a": 13.621, "b": 10.127, "c": 8.841}, "sites": [["Ba", "4c", 0.0024, 0.25, 0.0401], ["Ba", "4c", 0.1944, 0.25, 0.628], ["Ba", "4c", 0.2997, 0.25, 0.1448], ["Ba", "8d", 0.0726, 0.5125, 0.315], ["Ir", "4c", 0.0129, 0.25, 0.4415], ["Sb", "8d", 0.1698, 0.0049, 0.9257]], "relaxed_in": "r²SCAN+rVV10", "starting_structure": "a guess, made by putting other elements into another crystal's structure, and relaxing or resizing it with learned potentials"}, "values": {"mean_charges_e": {"Ba": 1.13, "Ir": -1.97, "Sb": -1.85}, "charges_of_unlike_sites_e": {"Ba1": 1.14, "Ba2": 1.17, "Ba3": 1.18, "Ba4": 1.09}, "mean_basin_volumes_Å3": {"Ba": 31.1, "Ir": 42.4, "Sb": 53.4}}, "ground_state": {"method": "r²SCAN+rVV10", "program": "our DFT code", "energy_above_hull_meV_per_atom": 0, "magnetic_order": "none"}, "run_times": {"this_property": ["Our DFT code, r²SCAN+rVV10 single point with Bader charges (32 atoms, 72 k-points): 2.4 min on 16 vCPUs (Intel Xeon)."]}}